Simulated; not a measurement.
{"reaction": "Pt(MeCp)(CH3)3 + SiH2I2 → Pt(MeCp)(CH3)2I + SiH2ICH3", "what": "Exchange of ligands in the gas: CH3 on Pt changes places with I on the Si of SiH2I2.", "abbreviations": {"MeCp": "methylcyclopentadienyl, C6H7"}, "about": "One reaction of two uncharged molecules in the gas. The first is a precursor for atomic layer or chemical vapour deposition, a fragment of one or the product of its earlier exchanges, and the other a co-reactant, etchant, by-product or radical that it may meet. Such reactions run where doses overlap, and are only analogues of those on a surface. The reaction was listed by rule, so the same pair may react faster in another way, and its molecules may never have been made. Each is taken as a monomer, though some, such as BH3 and many of Al's, dimerise. Formulas show which atoms are joined, and no multiple bonds.", "method": {"program": "PySCF 2.15.1, in Gaussian basis sets with density fitting. Elements beyond Kr have scalar-relativistic core potentials, and lighter ones no relativity.", "search": "The learned potential OrbMol-v2 searched each molecule's shapes, conformers and spins. It sought the path from random guesses with the bonds half made, and by drawing the free molecules together, and followed each saddle down on both sides. Isomers of one complex are taken to interconvert freely.", "structures": "The lowest few forms of each molecule and the lowest path's saddles were relaxed in ωB97X-D3(BJ), in def2-TZVP with def2-SVP on C and H. So were that path's intermediates, and the reactants' complex and the deepest one where the potential binds them by over 34 kJ/mol, in one whole spin. That functional also gave the harmonic vibrations (by finite differences), the dipoles, the Mayer bond orders and the Hirshfeld charges, whose free atoms are spherical, spin-restricted Hartree–Fock ones.", "energies": "Single points on those structures in def2-TZVPD, with no counterpoise correction. ωB97M-V is the main method, and each molecule has the spin that is lowest in it. Open shells are unrestricted, and so is a singlet saddle, pair's complex or molecule with a partly filled d shell, where ωB97X-D3(BJ) finds that lower. Those states were tested for stability only in that functional, from which the others start. The d⁰ molecules of Cr, Ru and Os were tested too, unless a doubt says otherwise, but are taken as open shells only where all four functionals prefer that by 8 kJ/mol or more, since exact exchange favours it. Other singlet molecules are restricted and untested. r²SCAN has no exact exchange, and usually puts barriers too low. Spin–orbit coupling is left out, but for the levels of free O, OH and halogen atoms, which are from separate first-order PBE0 runs in our DFT code.", "thermal_terms": "Ideal gases at 1 bar, of rigid rotors with unscaled harmonic vibrations, each in one conformer. The entropy of modes under about 100 cm⁻¹ is damped by Grimme's formula. All the methods share these terms.", "rates": "Transition-state theory from the free reactants over each saddle, with Eckart's tunnelling. That is in series with their meeting, as hard spheres 5 Å across, and with the products' parting, by detailed balance with such a meeting (or for a single product, with its falling apart at kT/h). They're forward rates, in the limit of high pressure, with any complex in a steady state. An error of 10 kJ/mol changes one eightfold at 300 °C. The shared entropies' error can be tenfold too, and isn't in the spread."}, "known_errors": ["Against measurements on small molecules, ωB97M-V missed three of our five marks. Its reaction enthalpies are off by 7 kJ/mol on average (8%) in 27 cases with no transition metal, which passed, and by 20 (24%) in 14 with one, which missed. Its 16 rates of abstraction are off threefold on average, which passed. Its 12 other rates are off twentyfold, and their changes between like cases by 106%, which missed. The worst are its only two of transition metals: Ti(NMe2)4 with NH3 is ten million times too slow, for no known reason, and Fe(CO)4 with H2, which changes spin, 20,000 times too fast. Its 20 activation energies are off by 7 kJ/mol (42%), which missed. In that order CCSD(T), which lacks that Ti case, is off by 6%, 16%, elevenfold, eightfold and 21%. Four more cases have no calculated rate. Nearly all the rates are of silanes and germanes, and none is of Mo, W, Ru, Rh or Ir, nor of an exchange between centres, a silylation, an addition to an oxo or a transfer of O.", "In 47 random cases with a rate, most of them small, a separate search from other random starts gave one over ten times higher in 1 (2%), by 300,000 times, and over ten times lower in 2.", "DFT refines only the potential's lowest saddle for a stage, unless that fails. "], "molecules": {"Pt(MeCp)(CH3)3": {"spin": "singlet", "reacting_bonds": ["Pt–C 2.05 Å, order 0.95"], "charges_e": ["Pt +0.49"], "dipole_D": 1.75, "symmetry_number": 1}, "SiH2I2": {"spin": "singlet", "reacting_bonds": ["Si–I 2.41 Å, order 1.18"], "charges_e": ["Si +0.24"], "dipole_D": 0.84, "symmetry_number": 2}, "Pt(MeCp)(CH3)2I": {"spin": "singlet", "reacting_bonds": ["Pt–I 2.59 Å, order 0.82"], "charges_e": ["Pt +0.45"], "dipole_D": 5.5, "symmetry_number": 1}, "SiH2ICH3": {"spin": "singlet", "reacting_bonds": ["Si–C 1.86 Å, order 1.13"], "charges_e": ["Si +0.30"], "dipole_D": 1.96, "symmetry_number": 1}}, "reaction_enthalpy_at_298_K_kJ_mol": {"ωB97M-V": -48.7, "PW6B95-D3(BJ)": -49.0, "PBE0-D3(BJ)": -47.8, "r²SCAN-D4": -45.1, "range": "3.9 kJ/mol, 8% of their mean size", "signs": "agree"}, "of_which_zero_point_kJ_mol": 1.8, "reaction_entropy_at_298_K_J_mol_K": -3.6, "ωB97M-V_reaction_free_energy_at_1_bar_kJ_mol": {"100 °C": -47.9, "200 °C": -48.4, "300 °C": -49.1, "400 °C": -49.9}, "paths": [{"whole_spin": "singlet", "tries": 240, "path": "The lowest found. A lower one may exist.", "stages": [{"saddle_between": "the reactants' complex and the products' complex, by descents on the potential, whose saddle is like this one", "imaginary_mode_cm-1": "135i", "enthalpy_over_the_free_reactants_at_298_K_kJ_mol": {"ωB97M-V": 141.2, "PW6B95-D3(BJ)": 123.6, "PBE0-D3(BJ)": 117.4, "r²SCAN-D4": 123.9, "range": "23.8 kJ/mol, 19% of their mean size", "signs": "agree"}, "of_which_zero_point_kJ_mol": 4.7, "entropy_at_298_K_J_mol_K": -211.4, "parting": ["Pt–C 2.47 Å, order 0.21", "Si–I 2.59 Å, order 0.84"], "forming": ["Pt–I 2.78 Å, order 0.42", "Si–C 1.99 Å, order 0.92"], "other_bonds_between_the_two": ["Pt–Si 2.48 Å, order 0.29", "Pt–H 1.82 Å, order 0.30"], "charge_on_the_first_reactants_atoms_e": 0.16, "structure_Å": "Pt 0.00 0.00 0.00; C 0.48 -0.38 -2.39; H 0.70 -1.27 -3.01; H 0.43 0.51 -3.03; H 1.38 -0.30 -1.75; C 1.86 -0.20 0.84; H 2.06 -1.26 1.03; H 1.94 0.35 1.79; H 2.61 0.20 0.14; C 0.36 2.01 -0.05; H 1.08 2.31 0.72; H -0.58 2.56 0.09; H 0.78 2.24 -1.04; C -3.03 1.45 1.27; H -4.10 1.32 1.46; H -2.90 1.52 0.17; H -2.71 2.42 1.69; C -2.25 0.32 1.87; C -0.74 0.24 1.90; H -0.28 1.15 2.33; C -0.46 -0.99 2.72; H 0.53 -1.36 2.97; C -1.64 -1.57 3.05; H -1.76 -2.49 3.63; C -2.74 -0.75 2.52; H -3.80 -0.97 2.66; I -3.78 -1.56 -1.35; Si -1.40 -0.81 -1.88; H -1.58 0.36 -0.82; H -1.84 -0.46 -3.26; I -0.46 -2.71 -0.40"}]}], "rates": {"°C": [100, 200, 300, 400], "log10_rate_constant_cm3_per_molecule_and_s": {"ωB97M-V": [-37.2, -32.9, -30.0, -28.0], "PW6B95-D3(BJ)": [-34.8, -30.9, -28.4, -26.6], "PBE0-D3(BJ)": [-33.9, -30.2, -27.8, -26.1], "r²SCAN-D4": [-34.8, -31.0, -28.4, -26.6], "range": [3.3, 2.7, 2.2, 1.9]}, "ωB97M-V_log10_chance_per_collision": [-27.5, -23.2, -20.3, -18.3], "ωB97M-V_limited_at_300_°C_by": "a saddle", "ωB97M-V_tunnelling_factor_at_the_highest_saddle": [1.0, 1.0, 1.0, 1.0]}, "doubts": ["Some of these results are doubtful; see the notes after them."], "notes_on_the_results": {"doubts": ["On the potential the singlet saddle's descent towards the reactants stops in a strained form, about 91 kJ/mol over them. The way between the two wasn't sought, so the barrier may be higher."]}, "run_times": ["search over shapes, conformers and spins, with the learned potential OrbMol-v2 (26 atoms): 144 s on 16 vCPUs (AMD EPYC).", "ωB97X-D3(BJ) relaxations and vibrations, and single points in four functionals, in PySCF, 2 runs (23 to 26 atoms): 2,424 to 6,431 s each on 8 vCPUs (AMD EPYC, Intel Xeon).", "search over shapes, conformers and spins, with the learned potential OrbMol-v2, 3 runs (5 to 23 atoms): 13 to 125 s each on 4 vCPUs (AMD EPYC, Intel Xeon).", "ωB97X-D3(BJ) relaxations and vibrations, and single points in four functionals, in PySCF, 2 runs (5 to 8 atoms): 118 to 146 s each on 4 vCPUs (AMD EPYC).", "search for a reaction's path, with the learned potential OrbMol-v2, 2 runs (31 atoms): 3,013 to 3,235 s each on 16 vCPUs (AMD EPYC).", "ωB97X-D3(BJ) saddle search and vibrations, and single points in four functionals, in PySCF (31 atoms): 4,341 s on 16 vCPUs (AMD EPYC)."]}